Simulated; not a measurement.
{"property": "local vibrational modes of a defect", "host": "hexagonal La₂O₃", "formula": "La2O3", "defect": "Al on a site of La paired with Zr on a site of La", "symbol": "Al_La–Zr_La", "charge": "+1", "space_group_of_the_host": "P-3m1", "series": ["Local modes of Al on a site of La paired with another defect, in hexagonal La₂O₃", "Local modes of Al_La–Zr_La in hexagonal La₂O₃, by charge", "Local modes of Al_La–Zr_La(+1) across hosts"], "method": "Every value is calculated by DFT, and not measured, in the plane-wave PAW program VASP 6.6.1, and is in the meta-GGA r²SCAN unless it's under another method's name. The cell has 70 sites, on the lattice of r²SCAN in our DFT code, with one mean-value k-point, a cutoff of 500 eV and the PAW files Al, La_GW, O_GW_new and Zr_sv_GW. Its charge has a uniform background, and its forces no correction for that. Each run began with a rough one in PBEsol, from neutral atoms, whose mismatch in charge can set off a BRMIX warning there. The form and spin that it starts from were the lowest at this charge in HSE06, in a search of many sites, shapes and spins in our DFT code, on an earlier build, in which this charge is stable for some Fermi levels. That leaves out states whose carrier spreads into the host's bands. Such a search misses a lower form in about 4% of cases. r²SCAN relaxed that start, and moved the light atom (Al#1) by ±0.02 Å along three axes. The other force constants began as the perfect supercell's in r²SCAN, with guessed springs for new bonds. Those that a local mode needs were then calculated, by further moves along it, until at least 95% of it lay along calculated moves. That analysis is by our own code. To compare methods, the screened hybrid HSE06 and the GGAs PBEsol and RPBE were each set to relax the defect in that cell, and to move it there along the highest of those modes, up to three (only the highest of a degenerate set), allowing for a small change in their shape. All keep that one lattice. Each method's own would change its values. There is no dispersion term, spin–orbit coupling, temperature or zero-point expansion of the lattice.", "lab_check": "For modes of heavier atoms, r²SCAN passed a check against 45 measured lines in semiconductors, with none in an oxide. It found no mode for one. Its harmonic values of the rest were 2.0% off on average and 9% at worst, and its changes between defects in one host were 8% off, with the right sign in 269 of the 270 that were over 3%. HSE06 was about 2% off, and PBEsol and RPBE 3 to 4% too low. Over both H and heavier atoms, 45 isotope shifts were 4.6% off. Most of the measured lines were read in abstracts, reviews and tables, and no mode in a gap of the host's bands was among them.", "known_error": "In 95 defects in oxides, nitrides and other crystals with wide gaps, a cell of about twice this size changed local modes by 0.5% on average and 2.6% at most, but for one that relaxed otherwise. A 2×2×2 k-mesh changed those of about 120 defects by 0.2% on average and 3% at most. Harder PAW files at 950 eV changed 115 defects' modes by 0.5% on average and 7% at most. Moving every atom changed three defects' by at most 0.2%. A mode near a band's edge can count as local in one cell and not in another, and one can be missed if it's weakly localised, above all in a gap, or if it lies mostly on a displaced neighbour. Under 1,000 cm⁻¹ HSE06's values, which come from its forces, are now and then rough. ", "definitions": "A local mode here lies outside the perfect crystal's phonon bands (over 1% above their top, or in a gap and 2.5% clear of them), and has at least 30% of its kinetic energy on the light atoms and their neighbours. The defect's other atoms may have modes of their own, which are given apart, and only where they were calculated and lie over 2% above the bands. The point group is that of the atoms within about 3 Å of the defect, to 0.05 Å. Modes that it makes degenerate are given as one, at their mean, since the cell's shape and its k-points can split them, and can lower the point group too. Wavenumbers are harmonic unless they're called anharmonic, and are for each element's commonest isotope. Whether a mode shows in infrared absorption or Raman scattering isn't calculated. A light atom's force constants and own wavenumbers are with every other atom held, along its three principal axes, and aren't lines of a spectrum. Its quartiles are those of the wavenumbers among which its kinetic energy along that axis is shared once all atoms move. Inside the host's bands these are rough, since they rest mostly on the perfect crystal's force constants, and are no sharp lines. A small v is a vacancy.", "notes": ["HSE06 gave no result. Its relaxation stopped with forces of 0.06 eV/Å."], "structure_in_r²SCAN": {"shape": "One Al lies 0.71 Å from a 7-fold site of La, with 4 O at 1.77 to 1.81 Å. One Zr lies 0.32 Å from a 7-fold site of La, with 6 O at 2.11 to 2.20 Å. Those two atoms are 3.52 Å apart. Of the host's other atoms, these have drawn together: La–O from 3.68 to 2.81 Å.", "point_group": "C1, but within 0.15 Å of Cs", "atoms_Å": {"Al#1": "0.000 0.000 0.000", "O#2": "1.412 0.764 0.754", "O#3": "0.248 0.166 -1.775", "O#4": "-0.092 -1.803 0.018", "O#5": "-1.617 0.808 0.044", "Zr#6": "1.943 1.094 -2.719"}, "largest_force_left_eV/Å": 0.005}, "electrons_in_r²SCAN": {"net_spin_μB": 0, "least_gap_within_one_spin_at_the_k_point_eV": 4.14, "energies_of_other_net_spins_above_it_unrelaxed_eV": {"2 μB": 4.25}}, "top_of_the_host's_phonon_bands_in_r²SCAN": "552 cm⁻¹, from the force constants of a perfect cell of 120 sites. Those lack the long-range field of the longest longitudinal optical waves, which may lie higher, or in a gap. Without that field a gap among the optical bands can also close, and a mode in it then isn't listed.", "local_modes": [{"r²SCAN_wavenumber_cm⁻¹": 711, "degeneracy": 1, "lies": "29% above the host's phonon bands", "shares_of_its_kinetic_energy": {"O#3": 0.38, "Al#1": 0.3, "O#2": 0.11, "O#4": 0.07, "O#5": 0.06}, "moves_for_a_longest_of_1": {"Al#1": "0.38 0.22 0.53", "O#2": "-0.40 -0.23 -0.25", "O#3": "0.32 0.19 -0.93", "O#4": "-0.06 -0.43 0.04", "O#5": "-0.37 0.15 0.04"}, "changes_of_bonds_with_those_moves": {"Al#1–O#2": -1.15, "Al#1–O#3": 1.42, "Al#1–O#4": 0.67, "Al#1–O#5": 0.63}, "direction_of_Al#1's_move": "40° from the c axis", "isotopes_in_r²SCAN": [{"change": "¹⁸O in place of ¹⁶O at O#3", "wavenumber_cm⁻¹": 706, "shift_cm⁻¹": -5.3}], "by_method_cm⁻¹": {"r²SCAN": 711, "PBEsol": 689, "RPBE": 687}, "methods'_range_as_%_of_their_mean": 3.5}, {"r²SCAN_wavenumber_cm⁻¹": 700, "degeneracy": 1, "lies": "27% above the host's phonon bands", "shares_of_its_kinetic_energy": {"O#2": 0.43, "O#3": 0.29, "Al#1": 0.22}, "moves_for_a_longest_of_1": {"Al#1": "-0.49 -0.26 0.00", "O#2": "0.78 0.45 0.42", "O#3": "0.31 0.18 -0.74", "O#4": "0.02 -0.14 0.04", "O#5": "-0.07 0.08 0.04"}, "changes_of_bonds_with_those_moves": {"Al#1–O#2": 1.5, "Al#1–O#3": 0.88, "Al#1–O#4": -0.15, "Al#1–O#5": -0.22}, "direction_of_Al#1's_move": "90° from the c axis", "by_method_cm⁻¹": {"r²SCAN": 700, "PBEsol": 671, "RPBE": 677}, "methods'_range_as_%_of_their_mean": 4.2}, {"r²SCAN_wavenumber_cm⁻¹": 651, "degeneracy": 1, "lies": "18% above the host's phonon bands", "shares_of_its_kinetic_energy": {"Al#1": 0.39, "O#4": 0.36, "O#5": 0.17}, "moves_for_a_longest_of_1": {"Al#1": "-0.34 0.72 -0.07", "O#2": "0.08 -0.03 0.04", "O#3": "-0.04 -0.03 0.07", "O#4": "-0.06 -0.99 0.11", "O#5": "0.59 -0.34 -0.08"}, "changes_of_bonds_with_those_moves": {"Al#1–O#3": -0.16, "Al#1–O#4": 1.69, "Al#1–O#5": -1.31}, "direction_of_Al#1's_move": "85° from the c axis", "isotopes_in_r²SCAN": [{"change": "¹⁸O in place of ¹⁶O at O#4", "wavenumber_cm⁻¹": 643, "shift_cm⁻¹": -8.5}], "by_method_cm⁻¹": {"r²SCAN": 651, "PBEsol": 623, "RPBE": 631}, "methods'_range_as_%_of_their_mean": 4.4}, {"r²SCAN_wavenumber_cm⁻¹": 632, "degeneracy": 1, "lies": "14% above the host's phonon bands", "motion": "It mainly stretches O#5–Al#1.", "shares_of_its_kinetic_energy": {"O#5": 0.36, "O#4": 0.18, "Al#1": 0.15, "O#2": 0.07, "O#3": 0.02}, "moves_for_a_longest_of_1": {"Al#1": "0.38 0.04 -0.31", "O#2": "0.29 0.21 0.23", "O#3": "-0.17 -0.09 0.15", "O#4": "-0.13 -0.68 0.12", "O#5": "-0.90 0.40 0.16", "Zr#6": "-0.04 -0.03 0.02"}, "changes_of_bonds_with_those_moves": {"Al#1–O#2": 0.24, "Al#1–O#3": -0.54, "Al#1–O#4": 0.75, "Al#1–O#5": 1.32}, "isotopes_in_r²SCAN": [{"change": "¹⁸O in place of ¹⁶O at O#5", "wavenumber_cm⁻¹": 616, "shift_cm⁻¹": -15.5}]}], "modes_above_the_bands_on_the_defect's_other_atoms": [{"r²SCAN_wavenumber_cm⁻¹": 567, "atom_with_the_largest_share": "O (29%), 3.8 Å from the nearest light atom, with Zr at 2.11 Å, La at 2.39 Å, La at 2.48 Å, La at 2.57 Å, O at 2.88 Å, O at 2.89 Å and O at 2.90 Å"}], "light_atoms_in_r²SCAN": [{"atom": "Al#1", "neighbours_Å": {"O#2": 1.774, "O#3": 1.8, "O#4": 1.806, "O#5": 1.808}, "principal_axes": [{"axis": "-0.74 -0.40 -0.54", "force_constant_eV/Å²": 28.4, "own_wavenumber_cm⁻¹": 535, "quartiles_cm⁻¹": [290, 480, 710]}, {"axis": "0.48 -0.88 -0.01", "force_constant_eV/Å²": 23.2, "own_wavenumber_cm⁻¹": 484, "quartiles_cm⁻¹": [260, 420, 650]}, {"axis": "0.47 0.27 -0.84", "force_constant_eV/Å²": 20.0, "own_wavenumber_cm⁻¹": 449, "quartiles_cm⁻¹": [270, 400, 570]}]}], "bonds_by_method_Å": {"mean from Al#1 to O#2, O#3, O#4 and O#5": {"r²SCAN": 1.797, "PBEsol": 1.81, "RPBE": 1.81}}, "host_crystal": {"primitive_cell_Å": ["3.9352 0.0000 0.0000", "-1.9676 3.4080 0.0000", "0.0000 0.0000 6.1270"], "supercell_matrices": {"70 sites": [[2, -1, 0], [-1, -3, -1], [1, 3, -1]]}}, "run_times": ["r²SCAN relaxation, force constants and local modes, in VASP, in the small cell (70 atoms): 19,040 s on 16 vCPUs (AMD EPYC).", "another method's or cell's relaxation and displacements, in VASP, with no result: 7,144 s on 32 vCPUs (Intel Xeon).", "PBEsol relaxation and displacements, in VASP, in the small cell (70 atoms): 8,963 s on 16 vCPUs (AMD EPYC).", "RPBE relaxation and displacements, in VASP, in the small cell (70 atoms): 3,598 s on 16 vCPUs (AMD EPYC).", "r²SCAN single point at another spin, in VASP, in the small cell (70 atoms): 666 s on 16 vCPUs (AMD EPYC)."]}